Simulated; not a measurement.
{"property": "nucleation of a metal on a surface: a small cluster, flat against heaped", "metal": "Sn", "atoms": 6, "substrate": "Pt(111)", "series": ["Sn clusters on Pt(111), by the number of atoms", "Clusters of 6 atoms on Pt(111), by the metal", "Clusters of 6 Sn atoms, by the substrate"], "slab": "The slab was cut from the bulk crystal, and its lowest 32 atoms are held. Its cell has 64 atoms.", "method": "Plane-wave PAW DFT, with a dipole correction, a 3×3 k-mesh and 0.15 eV of Gaussian smearing, from which the energies are extrapolated to none. r²SCAN+rVV10 (cutoff 570 eV) chose the structures. RPBE (420 eV) and PBEsol (420 eV) relaxed those again wherever they give a value, with no wider search. Each of these has its own lattice constant. In the DFT code each final energy had a search for lower electronic states with collinear spins, which doesn't try every magnetic order. There is no spin–orbit, zero-point or thermal term, and no vibrations were calculated. The free atom is in each method's lowest state, which needn't be the real atom's.", "search": "The learned potentials PET-MAD-S v1.6.0 and PET-OMat-S v1.0.0 (with D3) relaxed 200 random, grown and altered starts, and any that split or came within 4.3 Å of its periodic image was dropped. r²SCAN+rVV10 at 450 eV on a 2×2 k-mesh shifted off Γ began to relax 7 of their low structures, and went on with 2, of which 2 had the full settings. A potential also chose some of the relaxations' steps, but every structure here ends on DFT's own forces (at most 0.06 eV/Å, or 0.08 in the other relaxed methods).", "definitions": "A cluster is heaped if an atom sits on top of others, or stands over 1.2 Å above one and clearly further from the slab, so an upright one counts. Any other is called flat, and can be tilted, puckered or even three-dimensional. Either may be a saddle. One under which a bond of the slab has parted counts apart, as reacted. Reactions, alloying and defects weren't searched for. But for their difference, the energies are of the lower of flat and heaped, and a positive binding is a gain.", "known_errors": "This method missed our own marks against measurements. In r²SCAN+rVV10, dimers' binding on metals had a median error of 47% (0.09 eV; always guessing the measured median gives 34%), too strong in 6 of 14, with the right sign in 10 of 11 changes over 0.1 eV. Lone atoms' binding, nearly all on metals, had a median error of 26% (0.53 eV; always guessing the measured median gives 15%), too strong in 21 of 26, with the right sign in 48 of 62 changes over 0.1 eV. Whether the flat cluster of six is the lower gave the observed wetting in 50 of 59 pairs, and wrongly said 'wets' in 9 and 'does not wet' in 0, while guessing that metals alone are wetted gets 50. No nitride, silica or passivated face was among these. A search of twice the effort from another seed, on 25 random pairs of this sort, ended over 0.1 eV lower for 8 of 129 structures and as much higher for 1 (by at most 1.2 eV, or 11% of that one's binding against free atoms). It found 6 forms that the first hadn't, and missed 3. With a denser mesh (and a metal one layer thicker) or a wider sheet, the binding per atom of 12 clusters of four against free atoms moved by at most 0.09 eV (2%). Heaped less flat moved by at most 0.11 eV (10% of its mean size), but for one case whose new search missed the lowest heap, by 2.0 eV.", "doubts": ["Some of these results are doubtful; see the notes after them."], "energies_eV": {"heaped less flat, for the whole cluster (positive if flat is lower)": {"r²SCAN+rVV10": 1.8, "RPBE": 1.51, "PBEsol": 1.72}, "binding per atom, against lone adatoms": {"r²SCAN+rVV10": -0.43, "RPBE": -0.44, "PBEsol": -0.38}, "binding of the last atom, against a lone adatom": {"r²SCAN+rVV10": -1.13, "RPBE": -1.1, "PBEsol": -0.93}, "binding per atom, against free atoms": {"r²SCAN+rVV10": 5.01, "RPBE": 4.08, "PBEsol": 5.03}, "binding against two clusters, of 4 and 2 atoms": {"r²SCAN+rVV10": -1.35, "RPBE": -1.36, "PBEsol": -1.13}, "binding against two clusters, of 3 and 3 atoms": {"r²SCAN+rVV10": -1.45, "RPBE": -1.48, "PBEsol": -1.21}}, "agreement_on_the_sign": {"heaped less flat, for the whole cluster (positive if flat is lower)": "all 3 methods agree", "binding per atom, against lone adatoms": "all 3 methods agree"}, "structures_in_r²SCAN+rVV10": {"surface_cell_ang": [[11.1, 0.0], [5.55, 9.62]], "flat": {"shape": "planar", "raised_atoms": 0, "distances_between_neighbours_ang": [3.17, 3.17, 3.17, 3.17, 3.4, 3.4, 3.46], "each_atom's_nearest_in_the_slab_ang": ["Pt 2.57, Pt 2.72, Pt 2.82", "Pt 2.57, Pt 2.72, Pt 2.83", "Pt 2.67, Pt 2.67, Pt 2.72", "Pt 2.67, Pt 2.67, Pt 2.72", "Pt 2.57, Pt 2.72, Pt 2.83", "Pt 2.57, Pt 2.72, Pt 2.82"], "heights_over_the_clean_slab's_highest_atom_but_H_ang": [2.23, 2.22, 2.27, 2.28, 2.22, 2.23], "largest_move_of_a_slab_atom_but_H_ang": 0.17, "bader_charge_e": 3.8, "atoms'_Hirshfeld_moments_muB": [0.0, 0.0, 0.0, 0.0, 0.0, 0.0], "moment_of_the_cell_muB": 5.7, "work_function_eV": 4.5, "binding_within_the_cluster_lifted_off_and_frozen_eV": 10.67, "binding_of_that_frozen_cluster_to_the_slab_eV": 19.4, "distance_to_its_periodic_image_ang": 4.8, "atoms_from_its_middle_ang": ["Sn 3.06 -1.90 -0.01", "Sn 0.11 -3.60 -0.02", "Sn -1.50 -0.86 0.03", "Sn 1.50 0.86 0.04", "Sn -3.06 1.90 -0.02", "Sn -0.12 3.60 -0.01"], "nearest_slab_atoms_ang": ["Pt -4.24 2.42 -2.24", "Pt -0.02 -4.88 -2.24", "Pt 4.26 -2.42 -2.22", "Pt 0.03 4.90 -2.22", "Pt 1.42 2.47 -2.09", "Pt 2.85 -0.01 -2.09", "Pt -2.83 0.01 -2.11", "Pt -1.41 -2.46 -2.11", "Pt -1.39 2.43 -2.10", "Pt 1.41 -2.42 -2.10", "Pt 0.01 0.01 -2.07"]}, "heaped": {"shape": "three-dimensional", "raised_atoms": 1, "distances_between_neighbours_ang": [2.94, 2.94, 3.05, 3.3, 3.35, 3.54, 3.54], "each_atom's_nearest_in_the_slab_ang": ["Pt 2.55, Pt 2.69, Pt 2.74", "Pt 2.63, Pt 2.63, Pt 2.65", "Pt 2.55, Pt 2.69, Pt 2.74", "Pt 4.09", "Pt 2.58, Pt 2.72, Pt 2.73", "Pt 2.58, Pt 2.72, Pt 2.73"], "heights_over_the_clean_slab's_highest_atom_but_H_ang": [2.16, 2.13, 2.16, 4.12, 2.24, 2.24], "largest_move_of_a_slab_atom_but_H_ang": 0.18, "bader_charge_e": 3.29, "atoms'_Hirshfeld_moments_muB": [0.0, 0.0, 0.0, 0.0, 0.0, 0.0], "moment_of_the_cell_muB": 0.0, "work_function_eV": 4.31, "binding_within_the_cluster_lifted_off_and_frozen_eV": 10.41, "binding_of_that_frozen_cluster_to_the_slab_eV": 17.86, "distance_to_its_periodic_image_ang": 4.6, "atoms_from_its_middle_ang": ["Sn -0.56 1.61 -0.34", "Sn 3.51 2.03 -0.38", "Sn 1.11 -1.29 -0.34", "Sn 1.51 0.87 1.61", "Sn -1.96 -3.04 -0.27", "Sn -3.61 -0.18 -0.27"], "nearest_slab_atoms_ang": ["Pt 2.28 -2.02 -2.50", "Pt -0.61 2.98 -2.50", "Pt -1.97 -4.40 -2.46", "Pt -4.80 0.50 -2.46", "Pt 3.60 0.41 -2.45", "Pt 2.16 2.91 -2.45", "Pt 5.01 2.89 -2.39", "Pt -1.98 0.49 -2.33", "Pt -0.56 -1.96 -2.33", "Pt -3.39 -1.96 -2.34", "Pt 0.85 0.49 -2.41"]}}, "lone_adatom": {"binding_against_the_free_atom_eV": {"r²SCAN+rVV10": 5.44, "RPBE": 4.51, "PBEsol": 5.41}, "in_r²SCAN+rVV10": {"each_atom's_nearest_in_the_slab_ang": ["Pt 2.64, Pt 2.64, Pt 2.64"], "heights_over_the_clean_slab's_highest_atom_but_H_ang": [2.13], "largest_move_of_a_slab_atom_but_H_ang": 0.1, "bader_charge_e": 0.83, "atoms'_Hirshfeld_moments_muB": [0.0], "moment_of_the_cell_muB": 0.0, "work_function_eV": 5.31}}, "free_atom's_unpaired_electrons": {"r²SCAN+rVV10": 2.0, "RPBE": 2.0, "PBEsol": 2.0}, "clean_slab_in_r²SCAN+rVV10": {"work_function_eV": 5.83}, "other_runs": "Those of the lone adatom, the clean slab and the other references are in this pair's record of two atoms, and each smaller cluster's in its own.", "notes_on_the_results": {"doubts": ["With 6 Sn a learned potential gave a lower structure that came too near its periodic image, such as an endless chain, so a larger cell may hold a lower and longer shape.", "The program questioned the state or energy of the lone adatom in r²SCAN+rVV10 (unconfirmed_nonmagnetic_state), the flat cluster of 5 in r²SCAN+rVV10 (unconfirmed_nonmagnetic_state), the heaped cluster of 5 in r²SCAN+rVV10 (unconfirmed_nonmagnetic_state), the heaped cluster in r²SCAN+rVV10 (unconfirmed_nonmagnetic_state), the clean slab in r²SCAN+rVV10 (unconfirmed_nonmagnetic_state) and the free atom in PBEsol (fractionally_occupied_shell)."]}, "run_times": ["search for a cluster's structures on the learned potential PET-MAD-S v1.6.0 (70 atoms): 400 s on 8 vCPUs (Intel Xeon).", "search for a cluster's structures on the learned potential PET-OMat-S v1.0.0 (70 atoms): 321 s on 8 vCPUs (AMD EPYC).", "r²SCAN+rVV10 points of a first look at a cluster (first steps chosen on PET-MAD-S v1.6.0, corrected to them), in the DFT code, 3 runs (70 atoms): 18 to 21 s each on one H100.", "r²SCAN+rVV10 points of a first look at a cluster (first steps chosen on PET-OMat-S v1.0.0, corrected to them), in the DFT code, 4 runs (70 atoms): 16 to 17 s each on one H100.", "r²SCAN+rVV10 points that relax a cluster, with the search for lower states (first steps chosen on PET-MAD-S v1.6.0, corrected to them), in the DFT code, 2 runs (70 atoms): 70 to 90 s each on one H100.", "RPBE points that relax a cluster, with the search for lower states (first steps chosen on PET-MAD-S v1.6.0, corrected to them), in the DFT code, 2 runs (70 atoms): 29 to 31 s each on one H100.", "PBEsol points that relax a cluster, with the search for lower states (first steps chosen on PET-MAD-S v1.6.0, corrected to them), in the DFT code, 2 runs (70 atoms): 29 to 32 s each on one H100.", "r²SCAN+rVV10 single points of a cluster lifted off its slab, with the search for lower states, in the DFT code, 2 runs (6 atoms): 15 to 17 s each on one H100."]}